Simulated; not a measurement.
{"reaction": "MoCp2Cl2 + SiCl3 → MoCp2Cl + SiCl4", "what": "Abstraction in the gas: SiCl3 takes Cl from Mo.", "abbreviations": {"Cp": "cyclopentadienyl, C5H5"}, "about": "One reaction of two uncharged molecules in the gas. The first is a precursor for atomic layer or chemical vapour deposition, a fragment of one or the product of its earlier exchanges, and the other a co-reactant, etchant, by-product or radical that it may meet. Such reactions run where doses overlap, and are only analogues of those on a surface. The reaction was listed by rule, so the same pair may react faster in another way, and its molecules may never have been made. Each is taken as a monomer, though some, such as BH3 and many of Al's, dimerise. Formulas show which atoms are joined, and no multiple bonds.", "method": {"program": "PySCF 2.15.1, in Gaussian basis sets with density fitting. Elements beyond Kr have scalar-relativistic core potentials, and lighter ones no relativity.", "search": "The learned potential OrbMol-v2 searched each molecule's shapes, conformers and spins. It sought the path from random guesses with the bonds half made, and by drawing the free molecules together, and followed each saddle down on both sides. Isomers of one complex are taken to interconvert freely.", "structures": "The lowest few forms of each molecule and the lowest path's saddles were relaxed in ωB97X-D3(BJ), in def2-TZVP with def2-SVP on C and H. So were that path's intermediates, and the reactants' complex and the deepest one where the potential binds them by over 34 kJ/mol, in one whole spin. That functional also gave the harmonic vibrations (by finite differences), the dipoles, the Mayer bond orders and the Hirshfeld charges, whose free atoms are spherical, spin-restricted Hartree–Fock ones.", "energies": "Single points on those structures in def2-TZVPD, with no counterpoise correction. ωB97M-V is the main method, and each molecule has the spin that is lowest in it. Open shells are unrestricted, and so is a singlet saddle, pair's complex or molecule with a partly filled d shell, where ωB97X-D3(BJ) finds that lower. Those states were tested for stability only in that functional, from which the others start. The d⁰ molecules of Cr, Ru and Os were tested too, unless a doubt says otherwise, but are taken as open shells only where all four functionals prefer that by 8 kJ/mol or more, since exact exchange favours it. Other singlet molecules are restricted and untested. r²SCAN has no exact exchange, and usually puts barriers too low. Spin–orbit coupling is left out, but for the levels of free O, OH and halogen atoms, which are from separate first-order PBE0 runs in our DFT code.", "thermal_terms": "Ideal gases at 1 bar, of rigid rotors with unscaled harmonic vibrations, each in one conformer. The entropy of modes under about 100 cm⁻¹ is damped by Grimme's formula. All the methods share these terms."}, "known_errors": ["Against measurements on small molecules, ωB97M-V missed three of our five marks. Its reaction enthalpies are off by 7 kJ/mol on average (8%) in 27 cases with no transition metal, which passed, and by 20 (24%) in 14 with one, which missed. Its 16 rates of abstraction are off threefold on average, which passed. Its 12 other rates are off twentyfold, and their changes between like cases by 106%, which missed. The worst are its only two of transition metals: Ti(NMe2)4 with NH3 is ten million times too slow, for no known reason, and Fe(CO)4 with H2, which changes spin, 20,000 times too fast. Its 20 activation energies are off by 7 kJ/mol (42%), which missed. In that order CCSD(T), which lacks that Ti case, is off by 6%, 16%, elevenfold, eightfold and 21%. Four more cases have no calculated rate. Nearly all the rates are of silanes and germanes, and none is of Mo, W, Ru, Rh or Ir, nor of an exchange between centres, a silylation, an addition to an oxo or a transfer of O.", "In 47 random cases with a rate, most of them small, a separate search from other random starts gave one over ten times higher in 1 (2%), by 300,000 times, and over ten times lower in 2.", "DFT refines only the potential's lowest saddle for a stage, unless that fails. "], "molecules": {"MoCp2Cl2": {"spin": "singlet", "reacting_bonds": ["Mo–Cl 2.44 Å, order 0.91"], "charges_e": ["Mo +0.50"], "dipole_D": 7.45, "symmetry_number": 1}, "SiCl3": {"spin": "doublet", "dipole_D": 0.59, "symmetry_number": 3}, "MoCp2Cl": {"spin": "doublet", "charges_e": ["Mo +0.41"], "dipole_D": 4.37, "symmetry_number": 2}, "SiCl4": {"spin": "singlet", "reacting_bonds": ["Si–Cl 2.02 Å, order 1.25"], "charges_e": ["Si +0.34"], "dipole_D": 0.01, "symmetry_number": 12}}, "reaction_enthalpy_at_298_K_kJ_mol": {"ωB97M-V": -183.3, "PW6B95-D3(BJ)": -162.0, "PBE0-D3(BJ)": -163.2, "r²SCAN-D4": -152.7, "range": "30.6 kJ/mol, 19% of their mean size", "signs": "agree"}, "of_which_zero_point_kJ_mol": -2.1, "ωB97M-V_reaction_free_energy_at_1_bar_kJ_mol": {"100 °C": -174.8, "200 °C": -172.5, "300 °C": -170.2, "400 °C": -167.8}, "paths": [{"whole_spin": "doublet", "tries": 100, "path": "The lowest found, which DFT didn't confirm whole, so it has no rate. A lower one may exist.", "stages": [{"no_saddle_in_DFT": "On the potential the free reactants can fall together into the products' complex with no barrier. ωB97X-D3(BJ) single points at 17 places on that approach, from +9 to -197 kJ/mol over those molecules in their lowest spins, rise by 18 kJ/mol, so there may be a barrier of up to about that, but a search from their top found no saddle of this reaction."}]}], "run_times": ["search over shapes, conformers and spins, with the learned potential OrbMol-v2, 4 runs (4 to 23 atoms): 10 to 329 s each on 4 vCPUs (AMD EPYC, Intel Xeon).", "ωB97X-D3(BJ) relaxations and vibrations, and single points in four functionals, in PySCF (23 atoms): 3,498 s on 16 vCPUs (Intel Xeon).", "ωB97X-D3(BJ) relaxations and vibrations, and single points in four functionals, in PySCF (4 atoms): 217 s on 4 vCPUs (AMD EPYC).", "ωB97X-D3(BJ) relaxations and vibrations, and single points in four functionals, in PySCF, 2 runs (5 to 22 atoms): 105 to 5,822 s each on 8 vCPUs (AMD EPYC, Intel Xeon).", "search for a reaction's path, with the learned potential OrbMol-v2 (27 atoms): 1,306 s on 16 vCPUs (AMD EPYC).", "ωB97X-D3(BJ) single points along a path, and a saddle search from its top, in PySCF (27 atoms): 42,720 s on 32 vCPUs (AMD EPYC).", "ωB97X-D3(BJ) relaxation of a complex, in PySCF (27 atoms): 4,754 s on 32 vCPUs (Intel Xeon)."]}